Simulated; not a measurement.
{"formula": "EuAl4S7", "space_group": "Pmn2_1", "property": "magnetic ground state among collinear orders", "method": {"name": "r²SCAN", "program": "dft", "known_error": "On compounds whose moments are Eu's in our tests, it told rightly whether a magnet has a net moment or is an antiferromagnet in 40 of 65, gave a net moment to 25 of the 51 antiferromagnets, and gave moments to all 6 that have no magnetic order. Its competing phases and elements may have used any of our builds. Put on one zero, their energies agreed within 0.13 meV per atom in nine of ten, but about one magnetic run in fifty ended in another state."}, "notes": ["The moments are spins alone, and a site's is that within a sphere whose radius is about 0.4 of its atom's shortest bond.", "r²SCAN can make the volume of a compound of divalent Eu 5% too small.", "r²SCAN puts europium's filled 4f states too high, so the real gap may be much wider than r²SCAN's."], "caution": "Some of these results are doubtful; see the notes after them.", "values": {"magnetic_order": "ferromagnetic", "kind_of_order_is_decided_in_this_method": false, "net_moment_μB_per_formula_unit": 7.0, "magnetisation_T": 0.29, "site_moments_μB": {"Eu": 6.91}, "list_of_orders": [{"order": "parallel spins", "energy_meV_per_magnetic_atom": 0}, {"order": "spins opposed in none of the Eu–Eu pairs at 5.96 Å, none at 6.25 Å and half at 8.16 Å", "energy_meV_per_magnetic_atom": 0.0}, {"order": "spins opposed in none of the Eu–Eu pairs at 5.96 Å, none at 6.25 Å and all at 8.16 Å", "energy_meV_per_magnetic_atom": 0.1}, {"order": "spins opposed in none of the Eu–Eu pairs at 5.96 Å, all at 6.25 Å and none at 8.16 Å", "energy_meV_per_magnetic_atom": 0.2}, {"order": "spins opposed in all of the Eu–Eu pairs at 5.96 Å, none at 6.25 Å and half at 8.16 Å", "energy_meV_per_magnetic_atom": 0.3}]}, "structure": {"cell": {"a": 14.972, "b": 6.245, "c": 5.964}, "sites": [["Eu", "2a", 0, 0.1045, 0], ["Al", "4b", 0.1199, 0.6599, 0.2962], ["Al", "4b", 0.2488, 0.1746, 0.3085], ["S", "2a", 0, 0.8378, 0.4199], ["S", "4b", 0.1168, 0.315, 0.3922], ["S", "4b", 0.1189, 0.7092, 0.9235], ["S", "4b", 0.248, 0.8237, 0.4222]], "relaxed_in": "r²SCAN", "starting_structure": "a guess, made by putting other elements into another crystal's structure, and relaxing or resizing it with learned potentials"}, "ground_state": {"method": "r²SCAN", "program": "dft", "energy_above_hull_meV_per_atom": 43}, "notes_on_the_results": {"notes": ["By their coarse meshes of k-points, the list's energies can be several meV off.", "The lowest orders that were compared lie within 1 meV per magnetic atom of each other, so in this method the crystal would order only below about 10 K, if at all, unless other pairs of spins couple more strongly.", "The magnetic order is undecided, since the lowest states are too close to rank with confidence. One of them has opposed spins and no net moment, and the values are for another.", "This is the lowest state found from eight collinear starts. The list's distances and energies, per Eu, are from rougher runs with fewer k-points, on the structure relaxed from parallel spins. The gap depends on the order: in r²SCAN and on the same k-points, another state, with opposed spins and no net moment, has a gap that is 0.10 eV wider. The list leaves out further states, from +0.2 up."]}}